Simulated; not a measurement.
{"material": "P4/nmm SrTiN₂(001) on P6₃/mmc MoS₂(0001)", "family": "junctions of semiconductors and insulators", "design": {"substrate": "MoS2", "film": "SrTiN2", "fit": 1}, "method": "One abrupt interface between two stoichiometric slabs in vacuum, at 0 K, with the film strained to the substrate. Indices are on the axes of each space group's standard setting. Each crystal was relaxed beforehand in r²SCAN+rVV10 in VASP. The learned potential PET-MAD ranked its faces and endings, and with D3 chose the arrangement, and but for magnetic metals and some other magnets set the film's thinning and inner displacements and each slab's far face, which DFT holds as they are. r²SCAN+rVV10 in our DFT code (PAW, 480 eV, dipole correction) relaxed up to 6 Å on each side of the interface, and the same atoms of each slab alone, for up to three pairs of endings. The values are those of the pair with the highest work of separation less the cost of its two cuts, which is the potential's less what the bare slabs gain in DFT. Band edges are those of the unstrained bulk crystals in HSE06, plus any spin–orbit shift from r²SCAN in VASP, lined up by the atoms' potentials in each slab's middle, and followed to the interface along any field there.", "check_against_measurements": {"summary": "The valence offsets were compared with published measurements on 103 pairs, whatever face was measured, and the conduction offsets on 40, many of them derived from measured gaps. They were 0.91 and 0.93 eV off (root mean square). Half of the valence offsets were within 0.38 eV, but 19 missed by over 1 eV, and the worst by 3.9 eV. Sorted afterwards, those with a face that is said to be made neutral by a partly filled plane, or with a warning of a field, did no better than predicting no change, and those with a gap of over 6 eV were about 1.2 eV off. The work and the dipole are unchecked. About a fifth of the library was added after this comparison: most of its magnets, ordered alloys and semimetals, every crystal of over 24 atoms, and those with Pr, Nd or a noble gas.", "properties": {"valence offset": {"bar": "missed, with a mean error in a change of 0.92 eV, against a bar of 0.35 and 1.76 for predicting no change", "least_change_taken_as_resolved": "0.95 eV"}, "conduction offset": {"bar": "missed, with a mean error in a change of 0.70 eV, against a bar of 0.35 and 1.42 for predicting no change", "least_change_taken_as_resolved": "0.95 eV"}}}, "warnings": ["Nothing tests how far the two crystals would react in time, or whether this interface could be grown. Other faces, endings or oxygen contents can give very different values."], "caution": "Some of these results are doubtful; see the notes after them.", "substrate": {"formula": "MoS2", "space_group": "P6_3/mmc", "lattice_lengths_A": [3.175, 3.175, 12.402], "face": "(0001)", "cells_in_the_ending": 1, "outer_planes_before_relaxing": "S, Mo at 1.6 Å", "on_the_relaxed_bare_face": "each element's outermost atom lies at a depth of 0.0 Å for S and 1.6 Å for Mo", "hse06_gap_eV": 1.45, "r2scan_rvv10_gap_without_spin_orbit_coupling_eV": 1.01, "spin_orbit_coupling_included": true, "bare_ionisation_energy_eV": 5.73, "bare_electron_affinity_eV": 4.29}, "film": {"formula": "SrTiN2", "space_group": "P4/nmm", "lattice_lengths_A": [3.877, 3.877, 7.692], "face": "(001)", "cells_in_the_ending": 1, "outer_planes_before_relaxing": "SrN, Ti at 1.9 Å, N₂ at 2.6 Å", "on_the_relaxed_bare_face": "each element's outermost atom lies at a depth of 0.0 Å for Sr, 0.2 Å for N and 2.0 Å for Ti", "note": "The lattice lengths are the unstrained crystal's, and the bare levels the strained film's.", "hse06_gap_eV": 1.92, "r2scan_rvv10_gap_without_spin_orbit_coupling_eV": 1.15, "spin_orbit_coupling_included": true, "bare_ionisation_energy_eV": 3.03, "bare_electron_affinity_eV": 1.12}, "fit": "3 cells of SrTiN₂(001) on 5 of MoS₂(0001), with [110] along [1-100], in 43.6 Å² and 132 atoms; the film is strained by +0.3% and −3.5% in the plane and +1.5% along its normal", "values": {"valence_offset_eV": 0.68, "conduction_offset_eV": 1.15, "work_of_separation_J_per_m2": 0.61, "shortest_distance_across_A": 3.19, "interface_dipole_eV": -2.02, "alignment": "staggered (type II), with the lower conduction edge in MoS₂ and the higher valence edge in SrTiN₂"}, "standard_errors": {}, "definitions": {"valence_offset_eV": "The film's valence edge less the substrate's.", "conduction_offset_eV": "The film's conduction edge less the substrate's.", "work_of_separation_J_per_m2": "The energy to part the interface into two relaxed slabs, with the film still strained.", "shortest_distance_across_A": "The shortest distance between an atom of the substrate and one of the film.", "interface_dipole_eV": "How far joining raises the film's levels against the substrate's, from where a common vacuum level puts them."}, "search": ["the learned potential PET-MAD, with D3's dispersion, relaxed 32 placings, and has a work of separation of 1.07 J/m² for this one", "MoS₂ ends, before relaxing and in one cell of its face, in S, Mo at 1.6 Å", "SrTiN₂ ends, before relaxing and in one cell of its face, in SrN, Ti at 1.9 Å, N₂ at 2.6 Å"], "other_endings": [], "bonding": "shortest distance across 3.19 Å (Sr–S, the film's atom first); contacts within 1.17 times their covalent radii and 0.7 Å of both atoms' shortest: Sr–S 11.5 per nm² at 3.19–3.36 Å", "structure": {"cell_A": [[0.0, 5.499, 0.0], [-7.937, -2.749, 0.0], [0.0, 0.0, 60.48]], "symbols": "S Mo S S Mo S S Mo S S Mo S S Mo S S Mo S S Mo S S Mo S S Mo S S Mo S S Mo S S Mo S S Mo S S Mo S S Mo S S Mo S S Mo S S Mo S S Mo S S Mo S Sr N Ti N N Ti N Sr Sr N Ti N N Ti N Sr Sr N Ti N N Ti N Sr Sr N Ti N N Ti N Sr Sr N Ti N N Ti N Sr Sr N Ti N N Ti N Sr Sr N Ti N N Ti N Sr Sr N Ti N N Ti N Sr Sr N Ti N N Ti N Sr", "substrate_atoms": 60, "positions_from_the_learned_potential_A": [[-4.76, 0.92, 7.42], [-6.35, 1.83, 8.97], [-4.76, 0.92, 10.53], [-6.35, 1.83, 13.58], [-4.76, 0.92, 15.14], [-6.35, 1.83, 16.69], [-4.76, 0.92, 19.78], [-6.35, 1.83, 21.34], [-4.76, 0.92, 22.89], [-6.35, 1.83, 25.88], [-4.76, 0.91, 27.44], [-6.35, 1.83, 28.99], [-1.59, 0.92, 7.42], [-3.18, 1.83, 8.97], [-1.59, 0.92, 10.53], [-3.17, 1.83, 13.58], [-1.59, 0.92, 15.14], [-3.17, 1.83, 16.69], [-1.59, 0.92, 19.78], [-3.17, 1.83, 21.34], [-1.59, 0.92, 22.89], [-3.18, 1.82, 25.88], [-1.59, 0.91, 27.44], [-3.18, 1.83, 28.99], [-3.18, 3.67, 7.42], [-4.76, -0.92, 8.97], [-3.18, 3.67, 10.53], [-4.76, -0.92, 13.58], [-3.17, 3.67, 15.14], [-4.76, -0.92, 16.69], [-3.17, 3.67, 19.78], [-4.76, -0.92, 21.34], [-3.17, 3.67, 22.89], [-4.76, -0.93, 25.88], [-3.17, 3.66, 27.44], [-4.75, -0.92, 28.99], [-6.35, -1.83, 7.42], [-0.0, 1.83, 8.97], [-6.35, -1.83, 10.53], [-0.0, 1.83, 13.58], [-6.35, -1.83, 15.14], [-0.0, 1.83, 16.69], [-6.35, -1.83, 19.78], [-0.0, 1.83, 21.34], [-6.35, -1.83, 22.89], [-7.94, -0.92, 25.88], [-6.35, -1.84, 27.44], [-7.94, -0.92, 28.98], [-0.0, 3.67, 7.42], [-1.59, 4.58, 8.97], [-0.0, 3.67, 10.53], [-1.59, 4.58, 13.58], [-0.0, 3.67, 15.14], [-1.59, 4.58, 16.69], [-0.0, 3.67, 19.78], [-1.59, 4.58, 21.34], [-0.0, 3.67, 22.89], [-1.59, 4.58, 25.88], [-0.0, 3.67, 27.44], [-1.59, 4.57, 28.99], [-0.03, 0.42, 53.06], [-2.68, 0.41, 52.86], [-2.69, 0.42, 51.04], [-1.37, 4.54, 50.36], [-1.37, 1.79, 50.36], [-0.04, 0.41, 49.69], [-0.04, 0.41, 47.85], [-2.69, 0.41, 47.72], [-0.04, 0.41, 45.22], [-2.69, 0.41, 45.09], [-2.69, 0.41, 43.25], [-1.36, 4.53, 42.56], [-1.36, 1.78, 42.56], [-0.04, 0.41, 41.88], [-0.04, 0.41, 40.04], [-2.69, 0.41, 39.91], [-0.04, 0.41, 37.41], [-2.69, 0.41, 37.28], [-2.69, 0.41, 35.43], [-1.36, 4.53, 34.8], [-1.36, 1.78, 34.79], [-0.04, 0.41, 34.08], [-0.04, 0.39, 32.29], [-2.68, 0.41, 31.84], [-5.33, 0.42, 53.06], [-0.04, 3.16, 52.86], [-0.04, 3.17, 51.04], [-6.66, -0.96, 50.36], [-6.66, 1.79, 50.36], [-5.33, 0.41, 49.69], [-5.33, 0.41, 47.85], [-0.04, 3.16, 47.72], [-5.33, 0.41, 45.22], [-0.04, 3.16, 45.09], [-0.04, 3.16, 43.25], [-6.65, -0.96, 42.56], [-6.65, 1.78, 42.56], [-5.33, 0.41, 41.88], [-5.33, 0.41, 40.04], [-0.04, 3.16, 39.91], [-5.33, 0.41, 37.41], [-0.04, 3.16, 37.28], [-0.04, 3.16, 35.43], [-6.65, -0.96, 34.79], [-6.65, 1.79, 34.8], [-5.33, 0.41, 34.08], [-5.33, 0.41, 32.29], [-0.04, 3.18, 31.84], [-2.68, 3.17, 53.06], [-5.33, 3.16, 52.86], [-5.33, 3.17, 51.04], [-4.01, 1.79, 50.36], [-4.01, -0.96, 50.36], [-2.69, 3.16, 49.69], [-2.69, 3.16, 47.85], [-5.33, 3.16, 47.72], [-2.69, 3.16, 45.22], [-5.33, 3.16, 45.09], [-5.33, 3.16, 43.25], [-4.01, 1.78, 42.56], [-4.01, -0.97, 42.56], [-2.69, 3.16, 41.88], [-2.69, 3.16, 40.04], [-5.33, 3.16, 39.91], [-2.69, 3.16, 37.41], [-5.33, 3.16, 37.28], [-5.33, 3.16, 35.43], [-4.01, 1.79, 34.8], [-4.01, -0.96, 34.79], [-2.69, 3.16, 34.08], [-2.68, 3.16, 32.29], [-5.33, 3.16, 31.84]], "relaxed_positions_A": [[-4.76, 0.92, 7.42], [-6.35, 1.83, 8.97], [-4.76, 0.92, 10.53], [-6.35, 1.83, 13.58], [-4.76, 0.92, 15.14], [-6.35, 1.83, 16.69], [-4.76, 0.92, 19.78], [-6.35, 1.83, 21.34], [-4.76, 0.92, 22.89], [-6.35, 1.82, 25.95], [-4.76, 0.9, 27.5], [-6.34, 1.82, 29.06], [-1.59, 0.92, 7.42], [-3.18, 1.83, 8.97], [-1.59, 0.92, 10.53], [-3.17, 1.83, 13.58], [-1.59, 0.92, 15.14], [-3.17, 1.83, 16.69], [-1.59, 0.92, 19.78], [-3.17, 1.83, 21.34], [-1.59, 0.92, 22.89], [-3.18, 1.82, 25.94], [-1.59, 0.9, 27.5], [-3.19, 1.82, 29.05], [-3.18, 3.67, 7.42], [-4.76, -0.92, 8.97], [-3.18, 3.67, 10.53], [-4.76, -0.92, 13.58], [-3.17, 3.67, 15.14], [-4.76, -0.92, 16.69], [-3.17, 3.67, 19.78], [-4.76, -0.92, 21.34], [-3.17, 3.67, 22.89], [-4.76, -0.93, 25.94], [-3.17, 3.65, 27.5], [-4.75, -0.93, 29.06], [-6.35, -1.83, 7.42], [-0.0, 1.83, 8.97], [-6.35, -1.83, 10.53], [0.0, 1.83, 13.58], [-6.35, -1.83, 15.14], [0.0, 1.83, 16.69], [-6.35, -1.83, 19.78], [0.0, 1.83, 21.34], [-6.35, -1.83, 22.89], [-7.94, -0.93, 25.95], [-6.35, -1.85, 27.5], [-7.94, -0.93, 29.05], [-0.0, 3.67, 7.42], [-1.59, 4.58, 8.97], [-0.0, 3.67, 10.53], [-1.59, 4.58, 13.58], [0.0, 3.67, 15.14], [-1.59, 4.58, 16.69], [0.0, 3.67, 19.78], [-1.59, 4.58, 21.34], [0.0, 3.67, 22.89], [-1.59, 4.57, 25.95], [-0.0, 3.66, 27.5], [-1.6, 4.57, 29.06], [-0.03, 0.43, 53.04], [-2.68, 0.42, 52.85], [-2.68, 0.42, 51.02], [-1.37, 4.54, 50.34], [-1.36, 1.8, 50.34], [-0.04, 0.42, 49.67], [-0.04, 0.42, 47.83], [-2.69, 0.42, 47.7], [-0.04, 0.42, 45.2], [-2.69, 0.42, 45.07], [-2.69, 0.42, 43.23], [-1.36, 4.54, 42.55], [-1.36, 1.79, 42.55], [-0.04, 0.42, 41.86], [-0.04, 0.42, 40.02], [-2.69, 0.42, 39.89], [-0.04, 0.42, 37.39], [-2.69, 0.42, 37.26], [-2.69, 0.42, 35.43], [-1.36, 4.54, 34.77], [-1.36, 1.79, 34.76], [-0.04, 0.42, 34.06], [-0.04, 0.41, 32.25], [-2.68, 0.42, 31.94], [-5.33, 0.43, 53.04], [-0.04, 3.17, 52.85], [-0.04, 3.17, 51.02], [-6.66, -0.95, 50.34], [-6.66, 1.8, 50.34], [-5.33, 0.42, 49.67], [-5.33, 0.42, 47.83], [-0.04, 3.17, 47.7], [-5.33, 0.42, 45.2], [-0.04, 3.17, 45.07], [-0.04, 3.17, 43.23], [-6.65, -0.96, 42.55], [-6.65, 1.79, 42.55], [-5.33, 0.42, 41.86], [-5.33, 0.42, 40.02], [-0.04, 3.17, 39.89], [-5.33, 0.42, 37.39], [-0.04, 3.17, 37.26], [-0.04, 3.17, 35.43], [-6.65, -0.96, 34.77], [-6.65, 1.79, 34.76], [-5.33, 0.42, 34.06], [-5.33, 0.42, 32.25], [-0.04, 3.19, 31.93], [-2.68, 3.18, 53.04], [-5.33, 3.17, 52.85], [-5.33, 3.17, 51.02], [-4.01, 1.79, 50.34], [-4.01, -0.95, 50.34], [-2.69, 3.17, 49.67], [-2.69, 3.17, 47.83], [-5.33, 3.17, 47.7], [-2.69, 3.17, 45.2], [-5.33, 3.17, 45.07], [-5.33, 3.17, 43.23], [-4.01, 1.79, 42.55], [-4.01, -0.96, 42.55], [-2.69, 3.17, 41.86], [-2.69, 3.17, 40.02], [-5.33, 3.17, 39.89], [-2.69, 3.17, 37.39], [-5.33, 3.17, 37.26], [-5.33, 3.17, 35.43], [-4.01, 1.79, 34.77], [-4.01, -0.95, 34.76], [-2.68, 3.17, 34.06], [-2.68, 3.17, 32.25], [-5.33, 3.17, 31.94]], "largest_force_eV_per_A": 0.029}, "notes_on_the_results": {"warnings": ["The joined cell has next to no gap in r²SCAN, so the offsets depend on how the states there are filled."]}, "run_times": ["structure search with the learned potential PET-MAD and D3 (132 atoms): 182 s on 16 vCPUs (AMD EPYC).", "r²SCAN+rVV10 potentials and edges of a bulk crystal in our DFT code, 2 runs (6 to 8 atoms): 5 to 14 s each on 16 vCPUs (AMD EPYC, Intel Xeon).", "HSE06 band edges of a bulk crystal in our DFT code, 2 runs (6 to 8 atoms): 4 to 6 s each on 16 vCPUs (AMD EPYC).", "r²SCAN+rVV10 relaxation of a slab in our DFT code, 3 runs (60 to 132 atoms): 35 to 786 s each on 16 vCPUs (Intel Xeon).", "r²SCAN+rVV10 single point of a slab in our DFT code, 3 runs (60 to 132 atoms): 38 to 500 s each on 16 vCPUs (Intel Xeon)."]}